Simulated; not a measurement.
{"material": "P-4m2 InGaAs₂(112) [zincblende (110)] on P-4m2 HgCdTe₂(100) [zincblende (110)]", "family": "junctions of semiconductors and insulators", "design": {"substrate": "HgCdTe2", "film": "InGaAs2", "fit": 1}, "method": "One abrupt interface between two stoichiometric slabs in vacuum, at 0 K, with the film strained to the substrate. Indices are on the axes of each space group's standard setting. Each crystal was relaxed beforehand in r²SCAN+rVV10 in VASP. The learned potential PET-MAD ranked its faces and endings, and with D3 chose the arrangement, and but for magnetic metals and some other magnets set the film's thinning and inner displacements and each slab's far face, which DFT holds as they are. r²SCAN+rVV10 in our DFT code (PAW, 480 eV, dipole correction) relaxed up to 6 Å on each side of the interface, and the same atoms of each slab alone, for up to three pairs of endings. The values are those of the pair with the highest work of separation less the cost of its two cuts, which is the potential's less what the bare slabs gain in DFT. Band edges are those of the unstrained bulk crystals in HSE06, plus any spin–orbit shift from r²SCAN in VASP, lined up by the atoms' potentials in each slab's middle, and followed to the interface along any field there.", "check_against_measurements": {"summary": "The valence offsets were compared with published measurements on 103 pairs, whatever face was measured, and the conduction offsets on 40, many of them derived from measured gaps. They were 0.91 and 0.93 eV off (root mean square). Half of the valence offsets were within 0.38 eV, but 19 missed by over 1 eV, and the worst by 3.9 eV. Sorted afterwards, those with a face that is said to be made neutral by a partly filled plane, or with a warning of a field, did no better than predicting no change, and those with a gap of over 6 eV were about 1.2 eV off. The work and the dipole are unchecked. About a fifth of the library was added after this comparison: most of its magnets, ordered alloys and semimetals, every crystal of over 24 atoms, and those with Pr, Nd or a noble gas.", "properties": {"valence offset": {"bar": "missed, with a mean error in a change of 0.92 eV, against a bar of 0.35 and 1.76 for predicting no change", "least_change_taken_as_resolved": "0.95 eV"}, "conduction offset": {"bar": "missed, with a mean error in a change of 0.70 eV, against a bar of 0.35 and 1.42 for predicting no change", "least_change_taken_as_resolved": "0.95 eV"}}}, "warnings": ["Spin–orbit coupling may close or invert HgCdTe₂'s gap, which these edges don't allow for, so they may be out by a few tenths of an eV.", "Under this face, HgCdTe₂'s ordered cell has planes with unlike shares of Hg and Cd, where a random alloy's are alike. So its bare levels and the values belong to this ordering and ending, and needn't be the alloy's.", "HgCdTe₂ is a small ordered cell, which stands for a crystal whose mixed atoms are usually disordered. Its gap and band edges may differ from a random one's by a few tenths of an eV.", "InGaAs₂ is a small ordered cell, which stands for a crystal whose mixed atoms are usually disordered. Its gap and band edges may differ from a random one's by a few tenths of an eV.", "Nothing tests how far the two crystals would react in time, or whether this interface could be grown. Other faces, endings or oxygen contents can give very different values."], "caution": "Some of these results are doubtful; see the notes after them.", "substrate": {"formula": "HgCdTe2", "space_group": "P-4m2", "lattice_lengths_A": [4.609, 4.609, 6.555], "face": "(100)", "cells_in_the_ending": 1, "outer_planes_before_relaxing": "HgTe, CdTe at 2.3 Å", "on_the_relaxed_bare_face": "each element's outermost atom lies at a depth of 0.0 Å for Te, 0.8 Å for Hg and 2.4 Å for Cd", "hse06_gap_eV": 0.43, "r2scan_rvv10_gap_without_spin_orbit_coupling_eV": 0.29, "spin_orbit_coupling_included": true, "bare_ionisation_energy_eV": 5.21, "bare_electron_affinity_eV": 4.77}, "film": {"formula": "InGaAs2", "space_group": "P-4m2", "lattice_lengths_A": [4.129, 4.129, 5.929], "face": "(112)", "cells_in_the_ending": 1, "outer_planes_before_relaxing": "InGaAs₂, InGaAs₂ at 2.2 Å", "on_the_relaxed_bare_face": "each element's outermost atom lies at a depth of 0.0 Å for As, 0.8 Å for In and 0.9 Å for Ga", "note": "The lattice lengths are the unstrained crystal's, and the bare levels the strained film's.", "hse06_gap_eV": 0.56, "r2scan_rvv10_gap_without_spin_orbit_coupling_eV": 0.33, "spin_orbit_coupling_included": true, "bare_ionisation_energy_eV": 4.96, "bare_electron_affinity_eV": 4.4}, "fit": "2 cells of InGaAs₂(112) on 3 of HgCdTe₂(100), with [11-1] along [011], in 90.6 Å² and 148 atoms; the film is strained by −3.0% and −3.8% in the plane and +2.5% along its normal", "values": {"valence_offset_eV": 0.3, "conduction_offset_eV": 0.43, "work_of_separation_J_per_m2": 0.48, "shortest_distance_across_A": 2.52, "interface_dipole_eV": 0.06, "alignment": "staggered (type II), with the lower conduction edge in HgCdTe₂ and the higher valence edge in InGaAs₂"}, "standard_errors": {"valence_offset_eV": 0.2, "conduction_offset_eV": 0.2, "interface_dipole_eV": 0.2}, "definitions": {"valence_offset_eV": "The film's valence edge less the substrate's.", "conduction_offset_eV": "The film's conduction edge less the substrate's.", "work_of_separation_J_per_m2": "The energy to part the interface into two relaxed slabs, with the film still strained.", "shortest_distance_across_A": "The shortest distance between an atom of the substrate and one of the film.", "interface_dipole_eV": "How far joining raises the film's levels against the substrate's, from where a common vacuum level puts them.", "standard_errors": "Rough allowances for tied endings, a field in a slab, charge in r²SCAN's bands or a semimetal's gap on the k-mesh. They aren't statistical, and leave out the method's own error."}, "search": ["the learned potential PET-MAD, with D3's dispersion, relaxed 32 placings of 2 pairs of endings, and has a work of separation of 0.47 J/m² for this one", "HgCdTe₂ ends, before relaxing and in one cell of its face, in HgTe, CdTe at 2.3 Å", "InGaAs₂ ends, before relaxing and in one cell of its face, in InGaAs₂, InGaAs₂ at 2.2 Å", "HgCdTe₂'s indices are on its ordered cell's axes, and its (100) is the (110) face of its parent zincblende", "InGaAs₂'s indices are on its ordered cell's axes, and its (112) is the (110) face of its parent zincblende"], "other_endings": ["in the same DFT with HgCdTe₂ ending in CdTe, HgTe at 2.3 Å, which ranks 0.09 J/m² behind: valence offset +0.39 eV, conduction offset +0.51 eV, dipole +0.25 eV and work of separation 0.39 J/m², with a bare ionisation energy of 5.10 eV for HgCdTe₂ and Ga–Cd nearest across (its joined cell's furthest atom, of Cd, moved 0.94 Å; less sure, for charge in r²SCAN's own bands)"], "bonding": "shortest distance across 2.52 Å (Ga–Hg, the film's atom first); contacts within 1.17 times their covalent radii and 0.7 Å of both atoms' shortest: Ga–Hg 1.1 per nm² at 2.52 Å, As–Hg 1.1 per nm² at 2.58 Å, As–Te 1.1 per nm² at 2.60 Å, Ga–Te 1.1 per nm² at 2.77 Å, In–Te 1.1 per nm² at 2.83 Å", "structure": {"cell_A": [[4.609, 6.555, 0.0], [-9.218, 6.555, 0.0], [0.0, 0.0, 60.48]], "symbols": "Cd Te Hg Te Cd Te Hg Te Cd Te Hg Te Cd Te Hg Te Cd Te Hg Te Cd Te Hg Te Cd Te Hg Te Cd Te Hg Te Cd Te Hg Te Cd Te Hg Te Cd Te Hg Te Cd Te Hg Te Cd Te Hg Te Cd Te Hg Te Cd Te Hg Te As In Ga As As In Ga As As In Ga As As In Ga As As In Ga As As In Ga As As In Ga As As In Ga As As In Ga As As In Ga As As In Ga As As In Ga As As In Ga As As In Ga As As In Ga As As In Ga As As In Ga As As In Ga As As In Ga As As In Ga As As In Ga As As In Ga As", "substrate_atoms": 60, "positions_from_the_learned_potential_A": [[-2.3, 9.4, 8.58], [-4.61, 8.07, 7.76], [-4.61, 6.68, 10.18], [-6.91, 4.98, 10.35], [-2.3, 9.83, 12.6], [-4.61, 8.2, 12.6], [-4.61, 6.56, 14.91], [-2.3, 11.46, 14.91], [-2.3, 9.83, 17.21], [-4.61, 8.2, 17.21], [-4.61, 6.56, 19.51], [-2.3, 11.46, 19.51], [-2.3, 9.83, 21.82], [-4.61, 8.2, 21.82], [-4.61, 6.56, 24.12], [-2.3, 11.46, 24.12], [-2.29, 9.81, 26.36], [-4.67, 8.34, 26.41], [-4.08, 7.95, 29.11], [-6.27, 5.12, 28.4], [-6.91, 9.4, 8.58], [0.0, 1.51, 7.76], [0.0, 0.12, 10.18], [2.31, 4.98, 10.35], [-6.91, 9.83, 12.6], [-0.0, 1.65, 12.6], [0.0, 0.0, 14.91], [2.3, 4.91, 14.91], [-6.91, 9.83, 17.21], [-0.0, 1.65, 17.21], [0.0, 0.0, 19.51], [2.3, 4.91, 19.51], [-6.91, 9.83, 21.82], [-0.0, 1.65, 21.82], [0.0, 0.0, 24.12], [2.3, 4.91, 24.12], [2.13, 3.24, 26.37], [-0.06, 1.54, 26.51], [-4.33, 12.33, 28.33], [2.2, 5.05, 28.58], [-2.3, 2.85, 8.58], [0.0, 8.07, 7.76], [0.0, 6.68, 10.18], [-2.3, 4.98, 10.35], [-2.3, 3.28, 12.6], [0.0, 8.2, 12.6], [0.0, 6.56, 14.91], [-2.3, 4.91, 14.91], [-2.3, 3.28, 17.21], [0.0, 8.2, 17.21], [0.0, 6.56, 19.51], [-2.3, 4.91, 19.51], [-2.3, 3.28, 21.82], [0.0, 8.2, 21.82], [0.0, 6.56, 24.12], [-2.3, 4.91, 24.12], [-2.34, 3.3, 26.47], [-0.01, 8.19, 26.41], [-0.12, 6.77, 28.78], [-1.51, 4.23, 29.08], [-2.85, 4.49, 52.72], [2.03, 3.64, 51.92], [-4.87, 3.55, 51.88], [-0.24, 7.8, 52.52], [-1.75, 1.3, 50.28], [-1.81, 3.88, 50.36], [0.55, 7.12, 50.27], [0.62, 4.71, 50.07], [-0.58, 7.88, 48.19], [-0.6, 0.62, 48.05], [1.74, 3.83, 48.05], [-2.77, 4.69, 48.03], [0.58, 4.62, 46.05], [0.54, 7.18, 45.95], [-1.72, 3.88, 45.95], [-1.65, 1.47, 45.85], [-2.86, 4.65, 43.92], [-2.9, 7.21, 43.82], [-0.55, 0.63, 43.82], [-0.48, 8.05, 43.72], [-1.69, 1.39, 41.78], [-1.73, 3.96, 41.69], [0.62, 7.21, 41.69], [0.69, 4.79, 41.59], [-0.52, 7.97, 39.65], [-0.56, 0.7, 39.55], [-2.82, 7.24, 39.56], [-2.75, 4.82, 39.46], [0.65, 4.72, 37.52], [0.61, 7.28, 37.42], [-1.65, 3.98, 37.43], [-1.58, 1.57, 37.33], [-2.73, 4.69, 35.37], [1.7, 4.04, 35.22], [-0.49, 0.74, 35.32], [-0.41, 8.12, 35.18], [-1.67, 1.47, 33.26], [-1.7, 4.03, 33.06], [0.64, 7.27, 33.11], [0.75, 4.86, 32.91], [-0.52, 7.97, 31.03], [-0.12, 0.5, 31.47], [2.2, 3.93, 31.11], [-3.07, 4.96, 31.03], [-7.46, 7.77, 52.72], [-2.58, 6.92, 51.92], [-0.26, 0.27, 51.88], [-4.85, 11.07, 52.52], [-6.36, 4.58, 50.28], [-6.42, 7.15, 50.36], [-4.06, 10.4, 50.27], [-3.99, 7.98, 50.07], [-5.19, 11.16, 48.19], [-5.21, 3.9, 48.05], [-2.87, 7.11, 48.05], [-7.38, 7.97, 48.03], [-4.03, 7.9, 46.05], [-4.07, 10.46, 45.95], [-6.33, 7.16, 45.95], [-6.26, 4.74, 45.85], [-7.47, 7.92, 43.92], [1.71, 3.93, 43.82], [-5.16, 3.91, 43.82], [-5.09, 11.32, 43.72], [-6.3, 4.67, 41.78], [-6.34, 7.23, 41.69], [-3.99, 10.49, 41.69], [-3.92, 8.07, 41.59], [-5.13, 11.25, 39.65], [-5.17, 3.98, 39.55], [1.79, 3.96, 39.56], [-7.36, 8.1, 39.46], [-3.96, 8.0, 37.52], [-4.0, 10.56, 37.42], [-6.26, 7.26, 37.43], [-6.19, 4.85, 37.33], [-7.41, 8.02, 35.36], [-2.82, 7.24, 35.34], [-5.04, 4.0, 35.3], [-5.09, 11.44, 35.27], [-6.18, 4.78, 33.28], [-6.35, 7.37, 33.05], [-3.87, 10.6, 33.36], [-3.92, 8.18, 33.23], [-4.67, 11.05, 31.15], [-5.52, 3.97, 30.87], [-2.86, 7.39, 31.23], [-7.17, 8.13, 30.65]], "relaxed_positions_A": [[-2.3, 9.4, 8.58], [-4.61, 8.07, 7.76], [-4.61, 6.68, 10.18], [-6.91, 4.98, 10.35], [-2.3, 9.83, 12.6], [-4.61, 8.2, 12.6], [-4.61, 6.56, 14.91], [-2.3, 11.46, 14.91], [-2.3, 9.83, 17.21], [-4.61, 8.2, 17.21], [-4.61, 6.56, 19.51], [-2.3, 11.46, 19.51], [-2.3, 9.83, 21.82], [-4.61, 8.2, 21.82], [-4.61, 6.56, 24.12], [-2.3, 11.46, 24.12], [-2.32, 9.82, 26.39], [-4.68, 8.33, 26.38], [-4.09, 7.98, 29.13], [-6.27, 5.15, 28.39], [-6.91, 9.4, 8.58], [0.0, 1.51, 7.76], [0.0, 0.12, 10.18], [2.31, 4.98, 10.35], [-6.91, 9.83, 12.6], [0.0, 1.65, 12.6], [0.0, 0.0, 14.91], [2.3, 4.91, 14.91], [-6.91, 9.83, 17.21], [0.0, 1.65, 17.21], [0.0, 0.0, 19.51], [2.3, 4.91, 19.51], [-6.91, 9.83, 21.82], [0.0, 1.65, 21.82], [0.0, 0.0, 24.12], [2.3, 4.91, 24.12], [2.13, 3.23, 26.38], [-0.08, 1.54, 26.5], [-4.35, 12.3, 28.33], [2.18, 5.05, 28.57], [-2.3, 2.85, 8.58], [0.0, 8.07, 7.76], [0.0, 6.68, 10.18], [-2.3, 4.98, 10.35], [-2.3, 3.28, 12.6], [0.0, 8.2, 12.6], [0.0, 6.56, 14.91], [-2.3, 4.91, 14.91], [-2.3, 3.28, 17.21], [0.0, 8.2, 17.21], [0.0, 6.56, 19.51], [-2.3, 4.91, 19.51], [-2.3, 3.28, 21.82], [0.0, 8.2, 21.82], [0.0, 6.56, 24.12], [-2.3, 4.91, 24.12], [-2.36, 3.31, 26.49], [-0.04, 8.19, 26.4], [-0.14, 6.77, 28.79], [-1.5, 4.19, 29.1], [-2.83, 4.48, 52.73], [2.05, 3.63, 51.92], [-4.86, 3.54, 51.88], [-0.22, 7.79, 52.52], [-1.74, 1.29, 50.28], [-1.79, 3.87, 50.36], [0.56, 7.11, 50.27], [0.64, 4.7, 50.07], [-0.56, 7.87, 48.19], [-0.59, 0.61, 48.05], [1.75, 3.82, 48.05], [-2.76, 4.68, 48.03], [0.59, 4.61, 46.05], [0.56, 7.18, 45.95], [-1.71, 3.87, 45.95], [-1.63, 1.46, 45.86], [-2.85, 4.64, 43.92], [-2.88, 7.2, 43.82], [-0.54, 0.62, 43.82], [-0.46, 8.04, 43.72], [-1.68, 1.39, 41.79], [-1.71, 3.95, 41.69], [0.63, 7.2, 41.69], [0.7, 4.79, 41.59], [-0.51, 7.97, 39.65], [-0.54, 0.7, 39.55], [-2.8, 7.23, 39.56], [-2.73, 4.81, 39.46], [0.66, 4.71, 37.52], [0.63, 7.28, 37.42], [-1.63, 3.98, 37.43], [-1.56, 1.56, 37.33], [-2.72, 4.68, 35.37], [1.7, 4.02, 35.22], [-0.48, 0.74, 35.32], [-0.4, 8.12, 35.17], [-1.65, 1.45, 33.25], [-1.69, 4.01, 33.05], [0.65, 7.27, 33.12], [0.75, 4.86, 32.91], [-0.51, 7.97, 31.04], [-0.12, 0.51, 31.4], [2.22, 3.95, 31.11], [-3.07, 4.95, 31.03], [-7.44, 7.76, 52.73], [-2.56, 6.91, 51.92], [-0.25, 0.26, 51.88], [-4.83, 11.06, 52.52], [-6.35, 4.57, 50.28], [-6.4, 7.15, 50.36], [-4.05, 10.39, 50.27], [-3.97, 7.97, 50.07], [-5.17, 11.15, 48.19], [-5.2, 3.89, 48.05], [-2.86, 7.1, 48.05], [-7.37, 7.96, 48.03], [-4.02, 7.89, 46.05], [-4.05, 10.45, 45.95], [-6.31, 7.15, 45.95], [-6.24, 4.74, 45.86], [-7.46, 7.92, 43.92], [1.73, 3.92, 43.82], [-5.14, 3.9, 43.82], [-5.07, 11.32, 43.72], [-6.29, 4.66, 41.79], [-6.32, 7.23, 41.69], [-3.97, 10.48, 41.69], [-3.9, 8.06, 41.59], [-5.12, 11.24, 39.65], [-5.15, 3.97, 39.55], [1.8, 3.95, 39.56], [-7.34, 8.09, 39.46], [-3.95, 7.99, 37.52], [-3.98, 10.55, 37.42], [-6.24, 7.25, 37.43], [-6.17, 4.84, 37.33], [-7.39, 8.0, 35.35], [-2.81, 7.23, 35.34], [-5.03, 3.99, 35.3], [-5.09, 11.44, 35.26], [-6.17, 4.77, 33.28], [-6.35, 7.36, 33.03], [-3.86, 10.61, 33.35], [-3.92, 8.18, 33.23], [-4.65, 11.05, 31.13], [-5.53, 3.97, 30.85], [-2.84, 7.39, 31.23], [-7.14, 8.14, 30.62]], "largest_force_eV_per_A": 0.028}, "notes_on_the_results": {"warnings": ["In r²SCAN's narrower gaps the two crystals' bands overlap, so charge that passes between them may make the offsets too small.", "The joined cell has rearranged, moving an atom of Hg in HgCdTe₂ by 1.6 Å, and another search could end elsewhere."]}, "run_times": ["structure search with the learned potential PET-MAD and D3 (148 atoms): 237 s on 16 vCPUs (AMD EPYC).", "r²SCAN+rVV10 potentials and edges of a bulk crystal in our DFT code, 2 runs (4 atoms): 4 to 6 s each on 16 vCPUs (AMD EPYC).", "HSE06 band edges of a bulk crystal in our DFT code, 2 runs (4 atoms): 7 to 8 s each on 16 vCPUs (AMD EPYC).", "r²SCAN+rVV10 relaxation of a slab in our DFT code, 5 runs (60 to 148 atoms): 49 to 505 s each on 16 vCPUs (AMD EPYC, Intel Xeon).", "r²SCAN+rVV10 single point of a slab in our DFT code, 5 runs (60 to 148 atoms): 41 to 264 s each on 16 vCPUs (AMD EPYC)."]}